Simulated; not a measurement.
{"title": "A molecule parts over two of the surface's atoms (the etchant: HBr; the proton's relay: none; the surface: bare tetragonal SrTiO₃(001), TiO₂-ended; the earlier steps: 3 × HBr on one Ti; the atoms to which its halves are drawn: Ti and O)", "sort": "a molecule parts over two of the surface's atoms", "series": [{"series": "A molecule parts over two of the surface's atoms (the etchant: HBr; the proton's relay: none; the earlier steps: 3 × HBr on one cation; the atoms to which its halves are drawn: a cation and O)", "what_changes": "the surface and its site", "here": "bare tetragonal SrTiO₃(001), TiO₂-ended; Ti and O"}, {"series": "A molecule parts over two of the surface's atoms (the etchant: HBr; the proton's relay: none; the surface: bare tetragonal SrTiO₃(001), TiO₂-ended; the atoms to which its halves are drawn: Ti and O; the earlier steps' gas: HBr)", "what_changes": "the number of earlier steps on that atom", "here": "3"}, {"series": "A molecule parts over two of the surface's atoms (the etchant: HX; the proton's relay: none; the surface: bare tetragonal SrTiO₃(001), TiO₂-ended; the earlier steps: 3 × HX on one Ti; the atoms to which its halves are drawn: Ti and O)", "what_changes": "the halogen X", "here": "Br"}], "method": "The structures were to be converged with r²SCAN+rVV10 on a slab, in the DFT code, after any search for them with a learned potential.", "no_result": "The step wasn't searched, since the product of the earlier step *TiBr + *O + HBr(g) → *TiBr–Br + *O–H rearranged as it relaxed. ", "run_times": ["search for the lowest product with the learned potential PET-MAD and D3(BJ), 3 runs (106 to 108 atoms): 444 to 697 s each on 16 vCPUs (AMD EPYC, Intel Xeon).", "r²SCAN+rVV10 relaxation, with the learned potential PET-MAD choosing the steps, 7 runs (104 to 108 atoms): 68 to 199 s each on 16 vCPUs (AMD EPYC, Intel Xeon).", "r²SCAN+rVV10 single point, with a search for lower electronic states, 7 runs (104 to 108 atoms): 206 to 407 s each on 16 vCPUs (AMD EPYC, Intel Xeon).", "r²SCAN+rVV10 relaxation of a molecule in the DFT code, with the learned potential PET-MAD choosing the steps (2 atoms): 13 s on 8 vCPUs (AMD EPYC).", "r²SCAN+rVV10 single point of a molecule in the DFT code, with a search for lower electronic states (2 atoms): 16 s on 8 vCPUs (AMD EPYC)."]}